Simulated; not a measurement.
{"material": "P-4m2 Ga₂AsP(100) [zincblende (110)] on Pm-3m Ca₃SnO(110)", "family": "junctions of semiconductors and insulators", "design": {"substrate": "Ca3SnO", "film": "Ga2AsP", "fit": 1}, "method": "One abrupt interface between two stoichiometric slabs in vacuum, at 0 K, with the film strained to the substrate. Indices are on the axes of each space group's standard setting. Each crystal was relaxed beforehand in r²SCAN+rVV10 in VASP. The learned potential PET-MAD ranked its faces and endings, and with D3 chose the arrangement, and but for magnetic metals and some other magnets set the film's thinning and inner displacements and each slab's far face, which DFT holds as they are. r²SCAN+rVV10 in our DFT code (PAW, 480 eV, dipole correction) relaxed up to 6 Å on each side of the interface, and the same atoms of each slab alone, for up to three pairs of endings. The values are those of the pair with the highest work of separation less the cost of its two cuts, which is the potential's less what the bare slabs gain in DFT. Band edges are those of the unstrained bulk crystals in HSE06, plus any spin–orbit shift from r²SCAN in VASP, lined up by the atoms' potentials in each slab's middle, and followed to the interface along any field there.", "check_against_measurements": {"summary": "The valence offsets were compared with published measurements on 103 pairs, whatever face was measured, and the conduction offsets on 40, many of them derived from measured gaps. They were 0.91 and 0.93 eV off (root mean square). Half of the valence offsets were within 0.38 eV, but 19 missed by over 1 eV, and the worst by 3.9 eV. Sorted afterwards, those with a face that is said to be made neutral by a partly filled plane, or with a warning of a field, did no better than predicting no change, and those with a gap of over 6 eV were about 1.2 eV off. The work and the dipole are unchecked. About a fifth of the library was added after this comparison: most of its magnets, ordered alloys and semimetals, every crystal of over 24 atoms, and those with Pr, Nd or a noble gas.", "properties": {"valence offset": {"bar": "missed, with a mean error in a change of 0.92 eV, against a bar of 0.35 and 1.76 for predicting no change", "least_change_taken_as_resolved": "0.95 eV"}, "conduction offset": {"bar": "missed, with a mean error in a change of 0.70 eV, against a bar of 0.35 and 1.42 for predicting no change", "least_change_taken_as_resolved": "0.95 eV"}}}, "warnings": ["Under this face, Ga₂AsP's ordered cell has planes with unlike shares of As and P, where a random alloy's are alike. So its bare levels and the values belong to this ordering and ending, and needn't be the alloy's.", "Ga₂AsP is a small ordered cell, which stands for a crystal whose mixed atoms are usually disordered. Its gap and band edges may differ from a random one's by a few tenths of an eV.", "Nothing tests how far the two crystals would react in time, or whether this interface could be grown. Other faces, endings or oxygen contents can give very different values."], "caution": "Some of these results are doubtful; see the notes after them.", "substrate": {"formula": "Ca3SnO", "space_group": "Pm-3m", "lattice_lengths_A": [4.809, 4.809, 4.809], "face": "(110)", "cells_in_the_ending": 1, "outer_planes_before_relaxing": "Ca, CaSnO at 1.7 Å (the cut goes through a plane of Ca₂, and leaves it partly filled, with Ca)", "on_the_relaxed_bare_face": "each element's outermost atom lies at a depth of 0.0 Å for Ca, 1.4 Å for O and 1.4 Å for Sn", "hse06_gap_eV": 0.24, "r2scan_rvv10_gap_without_spin_orbit_coupling_eV": 0.12, "spin_orbit_coupling_included": true, "bare_ionisation_energy_eV": 1.86, "bare_electron_affinity_eV": 1.62}, "film": {"formula": "Ga2AsP", "space_group": "P-4m2", "lattice_lengths_A": [3.912, 3.912, 5.561], "face": "(100)", "cells_in_the_ending": 1, "outer_planes_before_relaxing": "GaP, GaAs at 2.0 Å", "on_the_relaxed_bare_face": "each element's outermost atom lies at a depth of 0.0 Å for P, 0.5 Å for Ga and 2.1 Å for As", "note": "The lattice lengths are the unstrained crystal's, and the bare levels the strained film's.", "hse06_gap_eV": 1.76, "r2scan_rvv10_gap_without_spin_orbit_coupling_eV": 1.45, "spin_orbit_coupling_included": true, "bare_ionisation_energy_eV": 5.4, "bare_electron_affinity_eV": 3.64}, "fit": "3 cells of Ga₂AsP(100) on 2 of Ca₃SnO(110), with [011] along [1-10], in 65.4 Å² and 142 atoms; the film is strained by +0.4% and −0.1% in the plane and +0.1% along its normal", "values": {"valence_offset_eV": -0.89, "conduction_offset_eV": 0.63, "work_of_separation_J_per_m2": 1.37, "shortest_distance_across_A": 2.58, "interface_dipole_eV": 2.65, "alignment": "straddling (type I), with the lower conduction edge in Ca₃SnO and the higher valence edge in Ca₃SnO"}, "standard_errors": {}, "definitions": {"valence_offset_eV": "The film's valence edge less the substrate's.", "conduction_offset_eV": "The film's conduction edge less the substrate's.", "work_of_separation_J_per_m2": "The energy to part the interface into two relaxed slabs, with the film still strained.", "shortest_distance_across_A": "The shortest distance between an atom of the substrate and one of the film.", "interface_dipole_eV": "How far joining raises the film's levels against the substrate's, from where a common vacuum level puts them."}, "search": ["the learned potential PET-MAD, with D3's dispersion, relaxed 32 placings of 2 pairs of endings, and has a work of separation of 1.33 J/m² for this one", "Ca₃SnO ends, before relaxing and in one cell of its face, in Ca, CaSnO at 1.7 Å (the cut goes through a plane of Ca₂, and leaves it partly filled, with Ca)", "Ga₂AsP ends, before relaxing and in one cell of its face, in GaP, GaAs at 2.0 Å", "Ga₂AsP's indices are on its ordered cell's axes, and its (100) is the (110) face of its parent zincblende"], "other_endings": ["in the same DFT with Ga₂AsP ending in GaAs, GaP at 2.0 Å, which ranks 0.58 J/m² behind: valence offset −1.31 eV, conduction offset +0.21 eV, dipole +2.20 eV and work of separation 0.80 J/m², with a bare ionisation energy of 5.37 eV for Ga₂AsP and As–Ca nearest across (its joined cell's furthest atom, of Ga, moved 0.96 Å)"], "bonding": "shortest distance across 2.58 Å (Ga–Sn, the film's atom first); contacts within 1.17 times their covalent radii and 0.7 Å of both atoms' shortest: Ga–Sn 4.6 per nm² at 2.58–2.85 Å, P–Ca 9.2 per nm² at 2.74–3.07 Å, As–Ca 3.1 per nm² at 2.82–3.29 Å, Ga–Ca 6.1 per nm² at 3.02–3.30 Å", "structure": {"cell_A": [[0.0, 6.801, 0.0], [-9.618, 0.0, 0.0], [0.0, 0.0, 60.48]], "symbols": "Ca Ca Sn O Ca Ca Ca Sn O Ca Ca Ca Sn O Ca Ca Ca Sn O Ca Ca Ca Sn O Ca Ca Ca Sn O Ca Ca Ca Sn O Ca Ca Ca Sn O Ca Ca Ca Sn O Ca Ca Ca Sn O Ca Ca Ca Sn O Ca Ca Ca Sn O Ca Ca Ca Sn O Ca Ca Ca Sn O Ca Ga As Ga P Ga As Ga P Ga As Ga P Ga As Ga P Ga As Ga P Ga As Ga P Ga As Ga P Ga As Ga P Ga As Ga P Ga As Ga P Ga As Ga P Ga As Ga P Ga As Ga P Ga As Ga P Ga As Ga P Ga As Ga P Ga As Ga P Ga As Ga P", "substrate_atoms": 70, "positions_from_the_learned_potential_A": [[-2.41, 5.44, 7.03], [-4.81, 3.31, 8.34], [-4.81, 6.73, 8.43], [-2.41, 3.6, 8.38], [-2.41, 1.62, 9.87], [-2.41, 5.02, 10.21], [-4.81, 0.03, 11.77], [-4.81, 3.36, 11.79], [-2.41, 6.8, 11.8], [-2.4, 5.1, 13.46], [-2.4, 1.7, 13.46], [-4.81, 3.4, 15.16], [-4.81, 0.0, 15.16], [-2.4, 3.4, 15.16], [-2.4, 1.7, 16.86], [-2.4, 5.1, 16.86], [-4.81, 0.0, 18.56], [-4.81, 3.4, 18.56], [-2.4, 0.0, 18.56], [-2.4, 5.1, 20.26], [-2.4, 1.7, 20.26], [-4.81, 3.4, 21.96], [-4.81, 0.0, 21.96], [-2.4, 3.4, 21.96], [-2.4, 1.7, 23.66], [-2.4, 5.1, 23.66], [-4.78, 0.04, 25.37], [-4.79, 3.36, 25.32], [-2.42, 6.79, 25.31], [-2.43, 5.0, 27.1], [-2.34, 1.66, 27.28], [-4.88, 3.13, 28.89], [-4.78, 6.61, 28.67], [-2.38, 3.43, 28.75], [-2.42, 4.76, 30.7], [-7.22, 5.44, 7.03], [-0.0, 3.31, 8.34], [-0.0, 6.73, 8.43], [-7.22, 3.6, 8.38], [-7.21, 1.62, 9.87], [-7.21, 5.02, 10.21], [-0.0, 0.03, 11.77], [-0.0, 3.36, 11.79], [-7.22, 6.8, 11.8], [-7.21, 5.1, 13.46], [-7.21, 1.7, 13.46], [0.0, 3.4, 15.16], [0.0, 0.0, 15.16], [-7.21, 3.4, 15.16], [-7.21, 1.7, 16.86], [-7.21, 5.1, 16.86], [0.0, 0.0, 18.56], [0.0, 3.4, 18.56], [-7.21, 0.0, 18.56], [-7.21, 5.1, 20.26], [-7.21, 1.7, 20.26], [0.0, 3.4, 21.96], [0.0, 0.0, 21.96], [-7.21, 3.4, 21.96], [-7.21, 1.7, 23.66], [-7.21, 5.1, 23.66], [-0.03, 0.01, 25.3], [-0.01, 3.41, 25.29], [-7.2, 0.01, 25.29], [-7.16, 5.05, 26.96], [-7.24, 1.68, 27.14], [-9.5, 3.41, 28.9], [-9.57, 6.67, 28.42], [-7.21, 3.5, 28.55], [-7.03, 5.17, 30.36], [-8.23, 6.27, 52.72], [-9.15, 1.57, 53.45], [-8.41, 2.6, 51.33], [-9.24, 4.83, 51.18], [-8.45, 5.94, 49.23], [-9.22, 1.46, 49.29], [-8.42, 2.6, 47.31], [-9.25, 4.83, 47.31], [-8.47, 5.92, 45.35], [-9.24, 1.42, 45.35], [-8.42, 2.6, 43.39], [-9.25, 4.83, 43.39], [-8.47, 5.92, 41.43], [-9.24, 1.42, 41.43], [-8.42, 2.6, 39.47], [-9.25, 4.83, 39.47], [-8.47, 5.92, 37.51], [-9.24, 1.42, 37.51], [-8.36, 2.59, 35.6], [-9.23, 4.79, 35.57], [-8.45, 5.79, 33.55], [-9.23, 1.3, 33.77], [-8.43, 2.48, 31.84], [-9.37, 4.61, 31.7], [-1.81, 1.73, 52.72], [-2.73, 3.83, 53.45], [-2.0, 4.86, 51.33], [-2.83, 0.29, 51.18], [-2.04, 1.41, 49.23], [-2.81, 3.72, 49.29], [-2.01, 4.87, 47.31], [-2.84, 0.29, 47.31], [-2.05, 1.38, 45.35], [-2.83, 3.69, 45.35], [-2.01, 4.87, 43.39], [-2.84, 0.29, 43.39], [-2.05, 1.38, 41.43], [-2.83, 3.69, 41.43], [-2.01, 4.87, 39.47], [-2.84, 0.29, 39.47], [-2.05, 1.38, 37.51], [-2.83, 3.69, 37.51], [-2.03, 4.85, 35.49], [-2.87, 0.28, 35.62], [-2.05, 1.54, 33.83], [-2.79, 3.8, 33.48], [-0.64, 0.95, 30.65], [-2.59, 0.56, 31.83], [-5.02, 4.0, 52.72], [-5.94, 6.1, 53.45], [-5.21, 0.33, 51.33], [-6.04, 2.56, 51.18], [-5.25, 3.68, 49.23], [-6.02, 5.99, 49.29], [-5.21, 0.34, 47.31], [-6.04, 2.56, 47.31], [-5.26, 3.65, 45.35], [-6.04, 5.96, 45.35], [-5.21, 0.34, 43.39], [-6.04, 2.56, 43.39], [-5.26, 3.65, 41.43], [-6.04, 5.96, 41.43], [-5.21, 0.34, 39.47], [-6.04, 2.56, 39.47], [-5.26, 3.65, 37.51], [-6.04, 5.96, 37.51], [-5.24, 0.32, 35.47], [-6.02, 2.57, 35.57], [-5.19, 3.67, 33.63], [-5.96, 6.02, 33.35], [-4.87, 0.65, 31.26], [-6.01, 2.69, 31.63]], "relaxed_positions_A": [[-2.41, 5.44, 7.03], [-4.81, 3.31, 8.34], [-4.81, 6.73, 8.43], [-2.41, 3.6, 8.38], [-2.41, 1.62, 9.87], [-2.41, 5.02, 10.21], [-4.81, 0.03, 11.77], [-4.81, 3.36, 11.79], [-2.41, 6.8, 11.8], [-2.4, 5.1, 13.46], [-2.4, 1.7, 13.46], [-4.81, 3.4, 15.16], [-4.81, 0.0, 15.16], [-2.4, 3.4, 15.16], [-2.4, 1.7, 16.86], [-2.4, 5.1, 16.86], [-4.81, 0.0, 18.56], [-4.81, 3.4, 18.56], [-2.4, 0.0, 18.56], [-2.4, 5.1, 20.26], [-2.4, 1.7, 20.26], [-4.81, 3.4, 21.96], [-4.81, 0.0, 21.96], [-2.4, 3.4, 21.96], [-2.4, 1.7, 23.66], [-2.4, 5.1, 23.66], [-4.79, 0.04, 25.35], [-4.79, 3.41, 25.36], [-2.41, 6.84, 25.38], [-2.36, 5.13, 27.17], [-2.32, 1.84, 27.02], [-4.86, 3.19, 28.78], [-4.76, 6.67, 28.76], [-2.4, 3.43, 28.73], [-2.5, 4.32, 30.89], [-7.22, 5.44, 7.03], [-0.0, 3.31, 8.34], [-0.0, 6.73, 8.43], [-7.22, 3.6, 8.38], [-7.21, 1.62, 9.87], [-7.21, 5.02, 10.21], [-0.0, 0.03, 11.77], [-0.0, 3.36, 11.79], [-7.22, 6.8, 11.8], [-7.21, 5.1, 13.46], [-7.21, 1.7, 13.46], [0.0, 3.4, 15.16], [0.0, 0.0, 15.16], [-7.21, 3.4, 15.16], [-7.21, 1.7, 16.86], [-7.21, 5.1, 16.86], [0.0, 0.0, 18.56], [0.0, 3.4, 18.56], [-7.21, 0.0, 18.56], [-7.21, 5.1, 20.26], [-7.21, 1.7, 20.26], [0.0, 3.4, 21.96], [0.0, 0.0, 21.96], [-7.21, 3.4, 21.96], [-7.21, 1.7, 23.66], [-7.21, 5.1, 23.66], [-0.01, 0.03, 25.31], [0.0, 3.44, 25.34], [-7.2, 0.04, 25.34], [-7.21, 5.11, 26.97], [-7.25, 1.77, 27.11], [-9.54, 3.38, 28.92], [-9.45, 6.87, 28.63], [-7.19, 3.58, 28.57], [-7.07, 5.1, 30.4], [-8.21, 6.07, 52.74], [-9.13, 1.37, 53.47], [-8.4, 2.4, 51.35], [-9.23, 4.63, 51.21], [-8.44, 5.75, 49.25], [-9.21, 1.26, 49.31], [-8.4, 2.4, 47.33], [-9.23, 4.63, 47.33], [-8.45, 5.72, 45.37], [-9.23, 1.23, 45.37], [-8.4, 2.4, 43.41], [-9.23, 4.63, 43.41], [-8.45, 5.72, 41.45], [-9.23, 1.23, 41.45], [-8.4, 2.4, 39.49], [-9.23, 4.63, 39.49], [-8.45, 5.72, 37.53], [-9.23, 1.23, 37.53], [-8.38, 2.36, 35.59], [-9.22, 4.58, 35.59], [-8.48, 5.54, 33.57], [-9.19, 1.07, 33.65], [-8.17, 2.45, 32.02], [-9.37, 4.36, 31.67], [-1.8, 1.54, 52.74], [-2.72, 3.63, 53.47], [-1.99, 4.67, 51.35], [-2.81, 0.1, 51.21], [-2.03, 1.21, 49.25], [-2.79, 3.53, 49.31], [-1.99, 4.67, 47.33], [-2.82, 0.1, 47.33], [-2.04, 1.18, 45.37], [-2.81, 3.49, 45.37], [-1.99, 4.67, 43.41], [-2.82, 0.1, 43.41], [-2.04, 1.18, 41.45], [-2.81, 3.49, 41.45], [-1.99, 4.67, 39.49], [-2.82, 0.1, 39.49], [-2.04, 1.18, 37.53], [-2.81, 3.49, 37.53], [-1.99, 4.68, 35.57], [-2.82, 0.1, 35.6], [-2.0, 1.33, 33.77], [-2.77, 3.59, 33.6], [-2.14, 0.48, 29.71], [-2.75, 0.22, 31.87], [-5.0, 3.8, 52.74], [-5.92, 5.9, 53.47], [-5.19, 0.13, 51.35], [-6.02, 2.36, 51.21], [-5.23, 3.48, 49.25], [-6.0, 5.79, 49.31], [-5.2, 0.14, 47.33], [-6.02, 2.36, 47.33], [-5.24, 3.45, 45.37], [-6.02, 5.76, 45.37], [-5.2, 0.14, 43.41], [-6.02, 2.36, 43.41], [-5.24, 3.45, 41.45], [-6.02, 5.76, 41.45], [-5.2, 0.14, 39.49], [-6.02, 2.36, 39.49], [-5.24, 3.45, 37.53], [-6.02, 5.76, 37.53], [-5.21, 0.16, 35.52], [-6.03, 2.38, 35.59], [-5.16, 3.52, 33.71], [-6.02, 5.83, 33.43], [-5.0, 0.44, 31.49], [-5.86, 2.61, 31.63]], "largest_force_eV_per_A": 0.023}, "notes_on_the_results": {"warnings": ["Ca₃SnO's bare levels, and so the dipole, are those of its partly filled plane, and may be far from a real surface's. So may the line-up, where the crystals hardly bond.", "r²SCAN all but closes Ca₃SnO's gap, so its edges are less sure.", "The joined cell has rearranged, moving an atom of Ga in Ga₂AsP by 3.3 Å, and another search could end elsewhere.", "The crystals have begun to react or mix, and the values include that. These atoms have lost at least half of their shortest bonds to their own crystal, and are bonded to the other: 1 Ga of Ga₂AsP (from P to Sn)."]}, "run_times": ["structure search with the learned potential PET-MAD and D3 (142 atoms): 372 s on 16 vCPUs (AMD EPYC).", "r²SCAN+rVV10 potentials and edges of a bulk crystal in our DFT code, 2 runs (4 to 5 atoms): 4 to 7 s each on 16 vCPUs (AMD EPYC, Intel Xeon).", "HSE06 band edges of a bulk crystal in our DFT code, 2 runs (4 to 5 atoms): 6 to 8 s each on 16 vCPUs (AMD EPYC).", "r²SCAN+rVV10 relaxation of a slab in our DFT code, 5 runs (70 to 142 atoms): 50 to 1,629 s each on 16 vCPUs (AMD EPYC, Intel Xeon).", "r²SCAN+rVV10 single point of a slab in our DFT code, 5 runs (70 to 142 atoms): 35 to 546 s each on 16 vCPUs (AMD EPYC, Intel Xeon)."]}